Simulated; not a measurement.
{"material": "Fm-3m PbSe(100) on P4₂/mnm SnO₂(100)", "family": "junctions of semiconductors and insulators", "design": {"substrate": "SnO2", "film": "PbSe", "fit": 1}, "method": "One abrupt interface between two stoichiometric slabs in vacuum, at 0 K, with the film strained to the substrate. Indices are on the axes of each space group's standard setting. Each crystal was relaxed beforehand in r²SCAN+rVV10 in VASP. The learned potential PET-MAD ranked its faces and endings, and with D3 chose the arrangement, and but for magnetic metals and some other magnets set the film's thinning and inner displacements and each slab's far face, which DFT holds as they are. r²SCAN+rVV10 in our DFT code (PAW, 480 eV, dipole correction) relaxed up to 6 Å on each side of the interface, and the same atoms of each slab alone, for up to three pairs of endings. The values are those of the pair with the highest work of separation less the cost of its two cuts, which is the potential's less what the bare slabs gain in DFT. Band edges are those of the unstrained bulk crystals in HSE06, plus any spin–orbit shift, lined up by the atoms' potentials in each slab's middle, and followed to the interface along any field there. The spin–orbit shifts of PbSe are HSE06's own, on that build. They're how far the whole zone's edges move, against the mean potential, when the coupling is turned on. The spin–orbit shifts of SnO₂ are from r²SCAN in VASP.", "check_against_measurements": {"summary": "The valence offsets were compared with published measurements on 103 pairs, whatever face was measured, and the conduction offsets on 40, many of them derived from measured gaps. They were 0.91 and 0.93 eV off (root mean square). Half of the valence offsets were within 0.38 eV, but 19 missed by over 1 eV, and the worst by 3.9 eV. Sorted afterwards, those with a face that is said to be made neutral by a partly filled plane, or with a warning of a field, did no better than predicting no change, and those with a gap of over 6 eV were about 1.2 eV off. The work and the dipole are unchecked. About a fifth of the library was added after this comparison: most of its magnets, ordered alloys and semimetals, every crystal of over 24 atoms, and those with Pr, Nd or a noble gas.", "properties": {"valence offset": {"bar": "missed, with a mean error in a change of 0.92 eV, against a bar of 0.35 and 1.76 for predicting no change", "least_change_taken_as_resolved": "0.95 eV"}, "conduction offset": {"bar": "missed, with a mean error in a change of 0.70 eV, against a bar of 0.35 and 1.42 for predicting no change", "least_change_taken_as_resolved": "0.95 eV"}}}, "known_limit": "Our DFT code often warns that a k-mesh, which is shifted off Γ, lacks the crystal's symmetry. For 107 bulk crystals with that warning, the HSE06 gaps were within 0.1 eV of VASP's. Its effect on the slabs is untested.", "warnings": ["Nothing tests how far the two crystals would react in time, or whether this interface could be grown. Other faces, endings or oxygen contents can give very different values."], "caution": "Some of these results are doubtful; see the notes after them.", "substrate": {"formula": "SnO2", "space_group": "P4_2/mnm", "lattice_lengths_A": [4.752, 4.752, 3.205], "face": "(100)", "cells_in_the_ending": 1, "outer_planes_before_relaxing": "O, Sn at 0.9 Å, O at 1.8 Å, O at 2.4 Å", "on_the_relaxed_bare_face": "each element's outermost atom lies at a depth of 0.0 Å for O and 1.0 Å for Sn", "hse06_gap_eV": 2.85, "r2scan_rvv10_gap_without_spin_orbit_coupling_eV": 1.75, "spin_orbit_coupling_included": true, "bare_ionisation_energy_eV": 9.29, "bare_electron_affinity_eV": 6.43}, "film": {"formula": "PbSe", "space_group": "Fm-3m", "lattice_lengths_A": [6.145, 6.145, 6.145], "face": "(100)", "cells_in_the_ending": 1, "outer_planes_before_relaxing": "PbSe, PbSe at 3.1 Å", "on_the_relaxed_bare_face": "each element's outermost atom lies at a depth of 0.0 Å for Se and 0.1 Å for Pb", "note": "The lattice lengths are the unstrained crystal's, and the bare levels the strained film's.", "hse06_gap_eV": 0.15, "r2scan_rvv10_gap_without_spin_orbit_coupling_eV": 0.57, "spin_orbit_coupling_included": true, "bare_ionisation_energy_eV": 4.66, "bare_electron_affinity_eV": 4.5}, "fit": "3 cells of PbSe(100) on 4 of SnO₂(100), with [001] along [001], in 60.9 Å² and 144 atoms; the film is strained by +4.3% and +3.1% in the plane and −1.0% along its normal", "values": {"valence_offset_eV": 3.61, "conduction_offset_eV": 0.91, "work_of_separation_J_per_m2": 0.43, "shortest_distance_across_A": 2.67, "interface_dipole_eV": -1.02, "alignment": "a broken gap (type III), with the lower conduction edge in SnO₂ and the higher valence edge in PbSe"}, "standard_errors": {"valence_offset_eV": 0.2, "conduction_offset_eV": 0.2, "interface_dipole_eV": 0.2}, "definitions": {"valence_offset_eV": "The film's valence edge less the substrate's.", "conduction_offset_eV": "The film's conduction edge less the substrate's.", "work_of_separation_J_per_m2": "The energy to part the interface into two relaxed slabs, with the film still strained.", "shortest_distance_across_A": "The shortest distance between an atom of the substrate and one of the film.", "interface_dipole_eV": "How far joining raises the film's levels against the substrate's, from where a common vacuum level puts them.", "standard_errors": "Rough allowances for tied endings, a field in a slab, charge in r²SCAN's bands or a semimetal's gap on the k-mesh. They aren't statistical, and leave out the method's own error."}, "search": ["the learned potential PET-MAD, with D3's dispersion, relaxed 32 placings, and has a work of separation of 0.56 J/m² for this one", "SnO₂ ends, before relaxing and in one cell of its face, in O, Sn at 0.9 Å, O at 1.8 Å, O at 2.4 Å", "PbSe ends, before relaxing and in one cell of its face, in PbSe, PbSe at 3.1 Å"], "other_endings": [], "bonding": "shortest distance across 2.67 Å (Pb–O, the film's atom first); contacts within 1.17 times their covalent radii and 0.7 Å of both atoms' shortest: none", "structure": {"cell_A": [[-6.41, 0.0, 0.0], [-3.205, -9.504, 0.0], [0.0, 0.0, 56.0]], "symbols": "O Sn O O Sn O O Sn O O Sn O O Sn O O Sn O O Sn O O Sn O O Sn O O Sn O O Sn O O Sn O O Sn O O Sn O O Sn O O Sn O O Sn O O Sn O O Sn O O Sn O O Sn O O Sn O O Sn O O Sn O O Sn O O Sn O O Sn O O Sn O O Sn O O Sn O O Sn O O Sn O Pb Se Pb Se Pb Se Pb Se Pb Se Pb Se Pb Se Pb Se Pb Se Pb Se Pb Se Pb Se Pb Se Pb Se Pb Se Pb Se Pb Se Pb Se Pb Se Pb Se Pb Se Pb Se Pb Se Pb Se", "substrate_atoms": 96, "positions_from_the_learned_potential_A": [[-6.41, -3.03, 6.64], [-4.81, -2.43, 7.68], [-6.41, -1.33, 8.54], [-4.81, -3.78, 9.2], [-6.41, -4.75, 10.08], [-4.81, -0.93, 10.99], [-6.41, -3.3, 11.54], [-4.81, -2.38, 12.45], [-6.41, -1.45, 13.38], [-4.81, -3.83, 13.91], [-6.41, -4.75, 14.83], [-4.81, -0.92, 15.75], [-6.41, -3.3, 16.28], [-4.81, -2.38, 17.2], [-6.41, -1.45, 18.13], [-4.81, -3.83, 18.66], [-6.41, -4.75, 19.58], [-4.81, -0.9, 20.54], [-6.41, -3.32, 21.09], [-4.8, -2.36, 21.95], [-6.41, -1.46, 22.91], [-4.78, -3.69, 23.51], [-6.4, -4.77, 24.28], [-4.78, -0.66, 25.44], [-3.21, -3.03, 6.64], [-1.6, -2.43, 7.68], [-3.2, -1.33, 8.54], [-1.6, -3.78, 9.2], [-3.21, -4.75, 10.08], [-1.6, -0.93, 10.99], [-3.2, -3.3, 11.54], [-1.6, -2.38, 12.45], [-3.2, -1.45, 13.38], [-1.6, -3.83, 13.91], [-3.2, -4.75, 14.83], [-1.6, -0.92, 15.75], [-3.2, -3.3, 16.28], [-1.6, -2.38, 17.2], [-3.2, -1.45, 18.13], [-1.6, -3.83, 18.66], [-3.2, -4.75, 19.58], [-1.6, -0.9, 20.53], [-3.21, -3.3, 21.06], [-1.61, -2.37, 21.94], [-3.2, -1.42, 22.89], [-1.62, -3.72, 23.49], [-3.21, -4.82, 24.37], [-1.62, -0.51, 25.49], [-6.41, -7.78, 6.64], [-4.81, -7.18, 7.68], [-6.41, -6.08, 8.54], [-4.81, -8.53, 9.2], [-6.41, -9.5, 10.08], [-4.81, -5.68, 10.99], [-6.41, -8.05, 11.54], [-4.81, -7.13, 12.45], [-6.41, -6.2, 13.38], [-4.81, -8.58, 13.91], [-3.2, 0.0, 14.83], [-4.81, -5.68, 15.75], [-6.41, -8.05, 16.28], [-4.81, -7.13, 17.2], [-6.41, -6.2, 18.13], [-4.81, -8.58, 18.66], [-3.2, 0.0, 19.58], [-4.81, -5.66, 20.54], [-6.41, -8.08, 21.08], [-4.8, -7.12, 21.94], [-6.42, -6.2, 22.88], [-4.79, -8.47, 23.48], [-3.2, -0.0, 24.33], [-4.85, -5.39, 25.4], [-3.21, -7.78, 6.64], [-8.01, -7.18, 7.68], [-3.2, -6.08, 8.54], [-8.01, -8.53, 9.2], [-3.21, -9.5, 10.08], [-8.01, -5.68, 10.99], [-3.2, -8.05, 11.54], [-8.01, -7.13, 12.45], [-3.2, -6.2, 13.38], [-8.01, -8.58, 13.91], [0.0, 0.0, 14.83], [-8.01, -5.68, 15.75], [-3.2, -8.05, 16.28], [-8.01, -7.13, 17.2], [-3.2, -6.2, 18.13], [-8.01, -8.58, 18.66], [0.0, 0.0, 19.58], [-8.01, -5.66, 20.53], [-3.2, -8.06, 21.07], [-8.02, -7.13, 21.94], [-3.2, -6.19, 22.91], [-8.03, -8.45, 23.54], [-6.41, -0.07, 24.36], [-7.97, -5.27, 25.49], [-3.79, -4.89, 49.32], [-6.89, -5.14, 49.36], [-6.92, -5.0, 46.49], [-3.72, -5.06, 46.48], [-3.73, -4.99, 43.26], [-6.94, -4.99, 43.26], [-6.94, -4.99, 40.22], [-3.73, -4.99, 40.22], [-3.73, -4.99, 37.18], [-6.94, -4.99, 37.18], [-6.94, -4.99, 34.14], [-3.73, -4.99, 34.14], [-3.6, -4.88, 30.98], [-6.92, -5.02, 31.08], [-7.16, -5.02, 27.97], [-3.58, -5.02, 28.19], [-6.99, -8.05, 49.32], [-3.69, -8.31, 49.36], [-3.72, -8.16, 46.49], [-6.92, -8.22, 46.48], [-6.94, -8.15, 43.26], [-3.73, -8.15, 43.26], [-3.73, -8.15, 40.22], [-6.94, -8.15, 40.22], [-6.94, -8.15, 37.18], [-3.73, -8.15, 37.18], [-3.73, -8.15, 34.14], [-6.94, -8.15, 34.14], [-6.97, -8.14, 30.95], [-3.64, -8.18, 30.96], [-3.92, -8.03, 28.11], [-6.83, -8.12, 28.07], [-0.58, -1.72, 49.32], [-3.69, -1.97, 49.36], [-3.72, -1.83, 46.49], [-6.92, -1.89, 46.48], [-6.94, -1.82, 43.26], [-3.73, -1.82, 43.26], [-3.73, -1.82, 40.22], [-6.94, -1.82, 40.22], [-6.94, -1.82, 37.18], [-3.73, -1.82, 37.18], [-3.73, -1.82, 34.14], [-6.94, -1.82, 34.14], [-6.79, -1.88, 30.89], [-3.74, -1.82, 30.99], [-4.01, -1.58, 27.82], [-6.8, -1.92, 28.08]], "relaxed_positions_A": [[-6.41, -3.03, 6.64], [-4.81, -2.43, 7.68], [-6.41, -1.33, 8.54], [-4.81, -3.78, 9.2], [-6.41, -4.75, 10.08], [-4.81, -0.93, 10.99], [-6.41, -3.3, 11.54], [-4.81, -2.38, 12.45], [-6.41, -1.45, 13.38], [-4.81, -3.83, 13.91], [-6.41, -4.75, 14.83], [-4.81, -0.92, 15.75], [-6.41, -3.3, 16.28], [-4.81, -2.38, 17.2], [-6.41, -1.45, 18.13], [-4.81, -3.83, 18.66], [-6.41, -4.75, 19.58], [-4.81, -0.92, 20.51], [-6.41, -3.32, 21.07], [-4.8, -2.36, 21.96], [-6.42, -1.42, 22.86], [-4.79, -3.68, 23.53], [-6.41, -4.78, 24.29], [-4.79, -0.75, 25.38], [-3.21, -3.03, 6.64], [-1.6, -2.43, 7.68], [-3.2, -1.33, 8.54], [-1.6, -3.78, 9.2], [-3.21, -4.75, 10.08], [-1.6, -0.93, 10.99], [-3.2, -3.3, 11.54], [-1.6, -2.38, 12.45], [-3.2, -1.45, 13.38], [-1.6, -3.83, 13.91], [-3.2, -4.75, 14.83], [-1.6, -0.92, 15.75], [-3.2, -3.3, 16.28], [-1.6, -2.38, 17.2], [-3.2, -1.45, 18.13], [-1.6, -3.83, 18.66], [-3.2, -4.75, 19.58], [-1.6, -0.93, 20.5], [-3.21, -3.31, 21.05], [-1.61, -2.37, 21.95], [-3.2, -1.38, 22.86], [-1.62, -3.71, 23.5], [-3.22, -4.82, 24.4], [-1.62, -0.62, 25.44], [-6.41, -7.78, 6.64], [-4.81, -7.18, 7.68], [-6.41, -6.08, 8.54], [-4.81, -8.53, 9.2], [-6.41, -9.5, 10.08], [-4.81, -5.68, 10.99], [-6.41, -8.05, 11.54], [-4.81, -7.13, 12.45], [-6.41, -6.2, 13.38], [-4.81, -8.58, 13.91], [-3.2, 0.0, 14.83], [-4.81, -5.68, 15.75], [-6.41, -8.05, 16.28], [-4.81, -7.13, 17.2], [-6.41, -6.2, 18.13], [-4.81, -8.58, 18.66], [-3.2, 0.0, 19.58], [-4.81, -5.68, 20.51], [-6.41, -8.07, 21.06], [-4.8, -7.12, 21.96], [-6.42, -6.16, 22.83], [-4.79, -8.45, 23.5], [-3.2, -0.01, 24.36], [-4.86, -5.5, 25.34], [-3.21, -7.78, 6.64], [-8.01, -7.18, 7.68], [-3.2, -6.08, 8.54], [-8.01, -8.53, 9.2], [-3.21, -9.5, 10.08], [-8.01, -5.68, 10.99], [-3.2, -8.05, 11.54], [-8.01, -7.13, 12.45], [-3.2, -6.2, 13.38], [-8.01, -8.58, 13.91], [0.0, 0.0, 14.83], [-8.01, -5.68, 15.75], [-3.2, -8.05, 16.28], [-8.01, -7.13, 17.2], [-3.2, -6.2, 18.13], [-8.01, -8.58, 18.66], [0.0, 0.0, 19.58], [-8.01, -5.68, 20.5], [-3.2, -8.07, 21.06], [-8.02, -7.13, 21.95], [-3.2, -6.16, 22.87], [-8.03, -8.44, 23.55], [-6.41, -0.08, 24.37], [-7.97, -5.36, 25.44], [-3.72, -4.91, 49.17], [-6.82, -5.16, 49.21], [-6.85, -5.01, 46.34], [-3.65, -5.08, 46.33], [-3.66, -5.01, 43.12], [-6.86, -5.01, 43.12], [-6.86, -5.01, 40.07], [-3.66, -5.01, 40.07], [-3.66, -5.01, 37.03], [-6.86, -5.01, 37.03], [-6.86, -5.01, 33.99], [-3.66, -5.01, 33.99], [-3.73, -4.88, 30.9], [-6.84, -5.04, 30.95], [-7.13, -5.04, 27.95], [-3.57, -5.03, 28.06], [-6.92, -8.07, 49.17], [-3.62, -8.33, 49.21], [-3.65, -8.18, 46.34], [-6.85, -8.24, 46.33], [-6.86, -8.17, 43.12], [-3.66, -8.17, 43.12], [-3.66, -8.17, 40.07], [-6.86, -8.17, 40.07], [-6.86, -8.17, 37.03], [-3.66, -8.17, 37.03], [-3.66, -8.17, 33.99], [-6.86, -8.17, 33.99], [-6.97, -8.14, 30.86], [-3.63, -8.19, 30.82], [-3.91, -8.07, 27.95], [-6.78, -8.16, 27.88], [-0.51, -1.74, 49.17], [-3.62, -1.99, 49.21], [-3.65, -1.85, 46.34], [-6.85, -1.91, 46.33], [-6.86, -1.84, 43.12], [-3.66, -1.84, 43.12], [-3.66, -1.84, 40.07], [-6.86, -1.84, 40.07], [-6.86, -1.84, 37.03], [-3.66, -1.84, 37.03], [-3.66, -1.84, 33.99], [-6.86, -1.84, 33.99], [-6.93, -1.84, 30.83], [-3.62, -1.83, 30.86], [-3.96, -1.68, 27.81], [-6.78, -1.91, 27.98]], "largest_force_eV_per_A": 0.046}, "notes_on_the_results": {"warnings": ["The slab of SnO₂ carries a field, by which its levels are put 0.18 eV lower at the interface than in its middle. The values are less sure for that.", "In the slab of PbSe, the elements' potentials have shifted from the bulk's by amounts that differ by 0.25 eV, and their mean places its edges.", "Spin–orbit coupling may close or invert PbSe's gap, so its edges may be out by a few tenths of an eV.", "In r²SCAN's narrower gaps the two crystals' bands overlap, so charge that passes between them may make the offsets too small.", "The comparison with measurements had no search of the whole zone, and took every spin–orbit shift from r²SCAN, so it doesn't test how the edges of PbSe are found here."]}, "run_times": ["structure search with the learned potential PET-MAD and D3 (144 atoms): 337 s on 16 vCPUs (AMD EPYC).", "r²SCAN+rVV10 potentials and edges of a bulk crystal in our DFT code, 2 runs (2 to 6 atoms): 4 to 6 s each on 16 vCPUs (AMD EPYC, Intel Xeon).", "HSE06 band edges of a bulk crystal in our DFT code, 2 runs (2 to 6 atoms): 5 to 6 s each on 16 vCPUs (AMD EPYC).", "r²SCAN+rVV10 relaxation of a slab in our DFT code, 3 runs (48 to 144 atoms): 52 to 491 s each on 16 vCPUs (AMD EPYC).", "r²SCAN+rVV10 single point of a slab in our DFT code, 3 runs (48 to 144 atoms): 37 to 127 s each on 16 vCPUs (AMD EPYC, Intel Xeon).", "HSE06 band edges of SnO₂, at listed points and over the zone, in our DFT code (6 atoms): 7 s on 16 vCPUs (AMD EPYC).", "HSE06 band edges of PbSe, at listed points and over the zone, in our DFT code (2 atoms): 9 s on 16 vCPUs (Intel Xeon).", "HSE06 band edges of PbSe over the zone, without and with spin–orbit coupling, each started from r²SCAN, in our DFT code (2 atoms): 41 s on 16 vCPUs (Intel Xeon)."]}